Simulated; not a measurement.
{"material": "R-3m BaTiF₆(11-20) on F-43m ZnTe(110)", "family": "junctions of semiconductors and insulators", "design": {"substrate": "ZnTe", "film": "BaTiF6", "fit": 1}, "method": "One abrupt interface between two stoichiometric slabs in vacuum, at 0 K, with the film strained to the substrate. Indices are on the axes of each space group's standard setting. Each crystal was relaxed beforehand in r²SCAN+rVV10 in VASP. The learned potential PET-MAD ranked its faces and endings, and with D3 chose the arrangement, and but for magnetic metals and some other magnets set the film's thinning and inner displacements and each slab's far face, which DFT holds as they are. r²SCAN+rVV10 in our DFT code (PAW, 480 eV, dipole correction) relaxed up to 6 Å on each side of the interface, and the same atoms of each slab alone, for up to three pairs of endings. The values are those of the pair with the highest work of separation less the cost of its two cuts, which is the potential's less what the bare slabs gain in DFT. Band edges are those of the unstrained bulk crystals in HSE06, plus any spin–orbit shift from r²SCAN in VASP, lined up by the atoms' potentials in each slab's middle, and followed to the interface along any field there.", "check_against_measurements": {"summary": "The valence offsets were compared with published measurements on 103 pairs, whatever face was measured, and the conduction offsets on 40, many of them derived from measured gaps. They were 0.91 and 0.93 eV off (root mean square). Half of the valence offsets were within 0.38 eV, but 19 missed by over 1 eV, and the worst by 3.9 eV. Sorted afterwards, those with a face that is said to be made neutral by a partly filled plane, or with a warning of a field, did no better than predicting no change, and those with a gap of over 6 eV were about 1.2 eV off. The work and the dipole are unchecked. About a fifth of the library was added after this comparison: most of its magnets, ordered alloys and semimetals, every crystal of over 24 atoms, and those with Pr, Nd or a noble gas.", "properties": {"valence offset": {"bar": "missed, with a mean error in a change of 0.92 eV, against a bar of 0.35 and 1.76 for predicting no change", "least_change_taken_as_resolved": "0.95 eV"}, "conduction offset": {"bar": "missed, with a mean error in a change of 0.70 eV, against a bar of 0.35 and 1.42 for predicting no change", "least_change_taken_as_resolved": "0.95 eV"}}}, "known_limit": "Our DFT code often warns that a k-mesh, which is shifted off Γ, lacks the crystal's symmetry. For 107 bulk crystals with that warning, the HSE06 gaps were within 0.1 eV of VASP's. Its effect on the slabs is untested.", "warnings": ["Nothing tests how far the two crystals would react in time, or whether this interface could be grown. Other faces, endings or oxygen contents can give very different values."], "caution": "Some of these results are doubtful; see the notes after them.", "substrate": {"formula": "ZnTe", "space_group": "F-43m", "lattice_lengths_A": [6.085, 6.085, 6.085], "face": "(110)", "cells_in_the_ending": 1, "outer_planes_before_relaxing": "ZnTe, ZnTe at 2.2 Å", "on_the_relaxed_bare_face": "each element's outermost atom lies at a depth of 0.0 Å for Te and 0.7 Å for Zn", "hse06_gap_eV": 2.03, "r2scan_rvv10_gap_without_spin_orbit_coupling_eV": 1.83, "spin_orbit_coupling_included": true, "bare_ionisation_energy_eV": 5.37, "bare_electron_affinity_eV": 3.34}, "film": {"formula": "BaTiF6", "space_group": "R-3m", "lattice_lengths_A": [7.346, 7.346, 7.177], "face": "(11-20)", "cells_in_the_ending": 1, "outer_planes_before_relaxing": "F₂, BaTiF₂ at 1.3 Å, F₂ at 2.6 Å", "on_the_relaxed_bare_face": "each element's outermost atom lies at a depth of 0.0 Å for F, 1.2 Å for Ti and 1.4 Å for Ba", "note": "The lattice lengths are the unstrained crystal's, and the bare levels the strained film's.", "hse06_gap_eV": 6.64, "r2scan_rvv10_gap_without_spin_orbit_coupling_eV": 4.98, "spin_orbit_coupling_included": true, "bare_ionisation_energy_eV": 10.62, "bare_electron_affinity_eV": 3.99}, "fit": "4 cells of BaTiF₆(11-20) on 5 of ZnTe(110), with [0001] along [1-1-2], in 130.9 Å² and 250 atoms; the film is strained by +3.9% and +3.5% in the plane and −2.2% along its normal", "values": {"valence_offset_eV": -5.38, "conduction_offset_eV": -0.78, "work_of_separation_J_per_m2": 0.14, "shortest_distance_across_A": 2.48, "interface_dipole_eV": -0.12, "alignment": "staggered (type II), with the lower conduction edge in BaTiF₆ and the higher valence edge in ZnTe"}, "standard_errors": {}, "definitions": {"valence_offset_eV": "The film's valence edge less the substrate's.", "conduction_offset_eV": "The film's conduction edge less the substrate's.", "work_of_separation_J_per_m2": "The energy to part the interface into two relaxed slabs, with the film still strained.", "shortest_distance_across_A": "The shortest distance between an atom of the substrate and one of the film.", "interface_dipole_eV": "How far joining raises the film's levels against the substrate's, from where a common vacuum level puts them."}, "search": ["the learned potential PET-MAD, with D3's dispersion, relaxed 32 placings, and has a work of separation of 0.22 J/m² for this one", "ZnTe ends, before relaxing and in one cell of its face, in ZnTe, ZnTe at 2.2 Å", "BaTiF₆ ends, before relaxing and in one cell of its face, in F₂, BaTiF₂ at 1.3 Å, F₂ at 2.6 Å"], "other_endings": [], "bonding": "shortest distance across 2.48 Å (F–Zn, the film's atom first); contacts within 1.17 times their covalent radii and 0.7 Å of both atoms' shortest: Ba–Te 1.5 per nm² at 3.76–4.11 Å", "structure": {"cell_A": [[4.303, 6.085, 0.0], [-12.909, 12.171, 0.0], [0.0, 0.0, 50.4]], "symbols": "Zn Te Zn Te Zn Te Zn Te Zn Te Zn Te Zn Te Zn Te Zn Te Zn Te Zn Te Zn Te Zn Te Zn Te Zn Te Zn Te Zn Te Zn Te Zn Te Zn Te Zn Te Zn Te Zn Te Zn Te Zn Te Zn Te Zn Te Zn Te Zn Te Zn Te Zn Te Zn Te Zn Te Zn Te Zn Te Zn Te Zn Te Zn Te Zn Te Zn Te Zn Te Zn Te Zn Te Zn Te Zn Te F F Ba Ti F F F F F F Ba Ti F F F F F F Ba Ti F F F F F F Ba Ti F F F F F F Ba Ti F F F F F F Ba Ti F F F F F F Ba Ti F F F F F F Ba Ti F F F F F F Ba Ti F F F F F F Ba Ti F F F F F F Ba Ti F F F F F F Ba Ti F F F F F F Ba Ti F F F F F F Ba Ti F F F F F F Ba Ti F F F F F F Ba Ti F F F F F F Ba Ti F F F F F F Ba Ti F F F F F F Ba Ti F F F F F F Ba Ti F F F F", "substrate_atoms": 90, "positions_from_the_learned_potential_A": [[-8.61, 11.7, 7.53], [-10.76, 10.49, 6.8], [-6.46, 15.23, 9.06], [-8.61, 13.7, 9.16], [-8.61, 18.25, 11.31], [-10.76, 10.63, 11.27], [-6.45, 15.21, 13.43], [-8.61, 13.69, 13.43], [-8.61, 12.17, 15.59], [-10.76, 10.65, 15.59], [-6.45, 15.21, 17.74], [-8.61, 13.69, 17.74], [-8.58, 12.17, 19.92], [-10.75, 10.65, 19.9], [-6.46, 15.27, 22.12], [-8.57, 13.69, 22.06], [-8.6, 12.11, 24.18], [-10.72, 10.59, 24.35], [-4.31, 5.62, 7.53], [-2.15, 10.49, 6.8], [-2.15, 9.14, 9.06], [-4.31, 7.61, 9.16], [-4.3, 12.16, 11.31], [-2.15, 10.63, 11.27], [-2.15, 9.13, 13.43], [-4.3, 7.61, 13.43], [-4.3, 6.09, 15.59], [-2.15, 10.65, 15.59], [-2.15, 9.13, 17.74], [-4.3, 7.61, 17.74], [-4.32, 6.09, 19.95], [-2.16, 10.62, 19.91], [-2.23, 9.11, 22.13], [-4.34, 7.52, 22.16], [-4.35, 5.74, 24.2], [-2.28, 10.48, 24.36], [-4.31, 11.7, 7.53], [-6.46, 10.49, 6.8], [-6.46, 9.14, 9.06], [-4.31, 13.7, 9.16], [-8.61, 12.16, 11.31], [-6.45, 10.63, 11.27], [-6.45, 9.13, 13.43], [-4.3, 13.69, 13.43], [-4.3, 12.17, 15.59], [-6.45, 10.65, 15.59], [-6.45, 9.13, 17.74], [-4.3, 13.69, 17.74], [-4.3, 12.16, 19.87], [-6.44, 10.64, 19.85], [-6.42, 9.16, 22.05], [-4.29, 13.76, 21.96], [-4.33, 11.75, 23.54], [-6.47, 10.59, 24.19], [-8.61, 17.79, 7.53], [2.15, 4.4, 6.8], [2.15, 3.06, 9.06], [-0.0, 1.53, 9.16], [0.0, 6.07, 11.31], [2.15, 4.55, 11.27], [2.15, 3.04, 13.43], [-0.0, 1.52, 13.43], [0.0, 0.0, 15.59], [2.15, 4.56, 15.59], [2.15, 3.04, 17.74], [-0.0, 1.52, 17.74], [-8.61, 18.23, 19.87], [2.14, 4.57, 19.83], [-10.72, 15.18, 21.96], [-0.0, 1.53, 21.97], [-8.61, 17.79, 23.63], [2.16, 4.35, 24.15], [-0.01, 5.62, 7.53], [-2.15, 4.4, 6.8], [-2.15, 3.06, 9.06], [-0.0, 7.61, 9.16], [-4.3, 6.07, 11.31], [-2.15, 4.55, 11.27], [-2.15, 3.04, 13.43], [-0.0, 7.61, 13.43], [-0.0, 6.09, 15.59], [-2.15, 4.56, 15.59], [-2.15, 3.04, 17.74], [-0.0, 7.61, 17.74], [-0.01, 6.1, 19.89], [-2.16, 4.57, 19.89], [-2.14, 3.09, 22.11], [-0.0, 7.67, 22.0], [0.04, 5.65, 23.6], [-2.08, 4.43, 24.35], [-4.28, 6.46, 43.6], [-0.58, 9.8, 43.6], [-0.29, 3.57, 42.23], [-4.59, 5.09, 42.42], [-2.18, 11.34, 42.41], [-2.7, 4.92, 42.39], [-0.41, 9.84, 41.05], [-4.48, 6.43, 41.05], [-3.51, 11.78, 39.99], [-1.36, 4.48, 39.99], [0.78, 8.89, 38.71], [-1.37, 5.85, 38.71], [-3.23, 5.74, 38.72], [-1.66, 10.52, 38.71], [-1.42, 4.48, 37.42], [-3.48, 11.79, 37.42], [-4.55, 6.46, 36.41], [-0.33, 9.8, 36.41], [-0.3, 3.57, 35.12], [-4.6, 5.09, 35.12], [-2.15, 11.06, 35.13], [-2.73, 5.19, 35.12], [-0.34, 9.81, 33.83], [-4.56, 6.46, 33.83], [-3.47, 11.78, 32.82], [-1.4, 4.48, 32.82], [0.8, 8.9, 31.56], [-1.36, 5.86, 31.55], [-3.23, 5.79, 31.47], [-1.66, 10.48, 31.51], [-1.35, 4.52, 30.23], [-3.51, 11.76, 30.24], [-4.41, 6.67, 28.9], [-0.23, 10.06, 29.23], [-2.38, 8.33, 28.05], [-4.46, 5.15, 27.79], [-2.06, 11.29, 27.77], [-2.59, 5.18, 27.76], [-0.29, 9.75, 26.72], [-4.34, 6.32, 26.23], [-6.43, 11.03, 43.6], [-7.03, 8.27, 43.6], [-2.45, 8.14, 42.23], [-6.74, 9.65, 42.42], [-8.63, 9.82, 42.41], [-4.85, 9.49, 42.39], [-6.87, 8.32, 41.05], [-6.63, 10.99, 41.05], [-9.97, 10.26, 39.99], [-3.51, 9.05, 39.99], [-5.67, 7.37, 38.71], [-3.52, 10.41, 38.71], [-5.38, 10.3, 38.72], [-8.11, 9.0, 38.71], [-3.57, 9.05, 37.42], [-9.93, 10.27, 37.42], [-6.7, 11.02, 36.41], [-6.78, 8.28, 36.41], [-2.45, 8.13, 35.12], [-6.75, 9.65, 35.12], [-8.61, 9.54, 35.13], [-4.89, 9.76, 35.12], [-6.8, 8.28, 33.83], [-6.71, 11.03, 33.83], [-9.93, 10.26, 32.82], [-3.56, 9.04, 32.82], [-5.66, 7.38, 31.53], [-3.53, 10.42, 31.58], [-5.38, 10.33, 31.61], [-8.13, 8.93, 31.52], [-3.57, 9.06, 30.25], [-9.95, 10.28, 30.28], [-6.71, 10.8, 29.43], [-6.83, 8.23, 29.21], [-4.58, 12.74, 28.06], [-6.79, 9.66, 27.94], [-8.68, 9.71, 27.9], [-4.9, 9.61, 27.78], [-7.03, 8.3, 26.69], [-6.64, 11.27, 27.03], [-8.58, 15.59, 43.6], [-9.19, 12.84, 43.6], [-4.6, 12.7, 42.23], [-8.89, 14.22, 42.42], [-10.79, 14.38, 42.41], [-7.0, 14.05, 42.39], [-9.02, 12.89, 41.05], [-8.78, 15.56, 41.05], [0.79, 2.65, 39.99], [-5.67, 13.61, 39.99], [-7.83, 11.94, 38.71], [-5.67, 14.98, 38.71], [-7.53, 14.87, 38.72], [-10.26, 13.56, 38.71], [-5.72, 13.61, 37.42], [0.82, 2.66, 37.42], [-8.85, 15.59, 36.41], [-8.94, 12.84, 36.41], [-4.6, 12.7, 35.12], [-8.9, 14.22, 35.12], [-10.76, 14.11, 35.13], [-7.04, 14.32, 35.12], [-8.95, 12.85, 33.83], [-8.86, 15.59, 33.83], [0.83, 2.66, 32.82], [-5.71, 13.6, 32.82], [-7.86, 11.93, 31.55], [-5.68, 14.98, 31.57], [-7.55, 14.93, 31.51], [-10.26, 13.46, 31.46], [-5.75, 13.63, 30.23], [0.86, 2.6, 30.2], [-8.96, 15.29, 29.1], [-8.99, 12.65, 28.68], [-11.16, 11.04, 28.08], [-8.9, 14.18, 27.59], [-10.78, 14.07, 27.45], [-7.01, 14.2, 27.7], [-8.78, 13.14, 25.96], [-8.76, 15.75, 26.64], [2.17, 7.99, 43.6], [1.57, 5.23, 43.6], [-11.05, 11.18, 42.23], [1.86, 6.61, 42.42], [-0.03, 6.77, 42.41], [3.75, 6.45, 42.39], [1.74, 5.28, 41.05], [1.97, 7.95, 41.05], [-1.36, 7.21, 39.99], [-12.12, 12.09, 39.99], [2.93, 4.33, 38.71], [0.78, 1.29, 38.71], [-1.08, 1.18, 38.72], [0.49, 5.95, 38.71], [-12.17, 12.09, 37.42], [-1.33, 7.22, 37.42], [1.91, 7.98, 36.41], [1.82, 5.24, 36.41], [-11.05, 11.18, 35.12], [1.86, 6.61, 35.12], [-0.0, 6.5, 35.13], [-0.58, 0.63, 35.12], [1.81, 5.24, 33.83], [1.9, 7.98, 33.83], [-1.32, 7.22, 32.82], [-12.16, 12.08, 32.82], [2.9, 4.31, 31.53], [0.78, 1.27, 31.56], [-1.08, 1.25, 31.54], [0.5, 5.94, 31.56], [-12.23, 12.04, 30.28], [-1.33, 7.26, 30.27], [2.03, 8.02, 29.2], [1.69, 5.33, 29.26], [-0.3, 3.5, 28.01], [1.81, 6.65, 27.91], [-0.03, 7.02, 27.9], [3.69, 6.37, 27.87], [1.33, 5.25, 26.79], [2.2, 7.91, 26.62]], "relaxed_positions_A": [[-8.61, 11.7, 7.53], [-10.76, 10.49, 6.8], [-6.46, 15.23, 9.06], [-8.61, 13.7, 9.16], [-8.61, 18.25, 11.31], [-10.76, 10.63, 11.27], [-6.45, 15.21, 13.43], [-8.61, 13.69, 13.43], [-8.61, 12.17, 15.59], [-10.76, 10.65, 15.59], [-6.45, 15.21, 17.74], [-8.61, 13.69, 17.74], [-8.58, 12.15, 19.87], [-10.75, 10.64, 19.91], [-6.45, 15.24, 22.12], [-8.58, 13.7, 22.01], [-8.58, 11.88, 23.85], [-10.72, 10.54, 24.38], [-4.31, 5.62, 7.53], [-2.15, 10.49, 6.8], [-2.15, 9.14, 9.06], [-4.31, 7.61, 9.16], [-4.3, 12.16, 11.31], [-2.15, 10.63, 11.27], [-2.15, 9.13, 13.43], [-4.3, 7.61, 13.43], [-4.3, 6.09, 15.59], [-2.15, 10.65, 15.59], [-2.15, 9.13, 17.74], [-4.3, 7.61, 17.74], [-4.3, 6.08, 19.9], [-2.15, 10.62, 19.92], [-2.19, 9.13, 22.13], [-4.3, 7.53, 22.12], [-4.31, 5.71, 24.04], [-2.23, 10.49, 24.37], [-4.31, 11.7, 7.53], [-6.46, 10.49, 6.8], [-6.46, 9.14, 9.06], [-4.31, 13.7, 9.16], [-8.61, 12.16, 11.31], [-6.45, 10.63, 11.27], [-6.45, 9.13, 13.43], [-4.3, 13.69, 13.43], [-4.3, 12.17, 15.59], [-6.45, 10.65, 15.59], [-6.45, 9.13, 17.74], [-4.3, 13.69, 17.74], [-4.29, 12.16, 19.85], [-6.43, 10.64, 19.86], [-6.38, 9.14, 22.03], [-4.27, 13.75, 21.95], [-4.3, 11.75, 23.53], [-6.43, 10.53, 24.21], [-8.61, 17.79, 7.53], [2.15, 4.4, 6.8], [2.15, 3.06, 9.06], [-0.0, 1.53, 9.16], [0.0, 6.07, 11.31], [2.15, 4.55, 11.27], [2.15, 3.04, 13.43], [0.0, 1.52, 13.43], [0.0, 0.0, 15.59], [2.15, 4.56, 15.59], [2.15, 3.04, 17.74], [0.0, 1.52, 17.74], [-8.61, 18.24, 19.85], [2.14, 4.57, 19.85], [-10.73, 15.19, 21.97], [0.0, 1.52, 21.99], [-8.6, 17.78, 23.63], [2.18, 4.32, 24.2], [-0.01, 5.62, 7.53], [-2.15, 4.4, 6.8], [-2.15, 3.06, 9.06], [-0.0, 7.61, 9.16], [-4.3, 6.07, 11.31], [-2.15, 4.55, 11.27], [-2.15, 3.04, 13.43], [0.0, 7.61, 13.43], [0.0, 6.09, 15.59], [-2.15, 4.56, 15.59], [-2.15, 3.04, 17.74], [0.0, 7.61, 17.74], [-0.01, 6.11, 19.88], [-2.14, 4.55, 19.92], [-2.11, 3.11, 22.15], [0.02, 7.68, 22.02], [0.08, 5.66, 23.6], [-2.06, 4.46, 24.4], [-4.29, 6.47, 43.62], [-0.59, 9.81, 43.62], [-0.3, 3.58, 42.25], [-4.6, 5.1, 42.44], [-2.19, 11.35, 42.43], [-2.71, 4.93, 42.41], [-0.42, 9.85, 41.07], [-4.49, 6.44, 41.08], [-3.52, 11.79, 40.02], [-1.37, 4.49, 40.01], [0.77, 8.9, 38.74], [-1.37, 5.86, 38.74], [-3.24, 5.75, 38.74], [-1.66, 10.53, 38.73], [-1.42, 4.49, 37.44], [-3.49, 11.8, 37.45], [-4.55, 6.47, 36.44], [-0.34, 9.81, 36.43], [-0.3, 3.58, 35.14], [-4.6, 5.1, 35.15], [-2.16, 11.07, 35.15], [-2.74, 5.2, 35.14], [-0.35, 9.82, 33.85], [-4.56, 6.47, 33.86], [-3.48, 11.79, 32.85], [-1.41, 4.49, 32.84], [0.78, 8.91, 31.53], [-1.37, 5.87, 31.57], [-3.24, 5.78, 31.53], [-1.67, 10.5, 31.56], [-1.35, 4.51, 30.27], [-3.53, 11.78, 30.27], [-4.44, 6.63, 29.06], [-0.28, 10.02, 29.3], [-2.41, 8.29, 28.03], [-4.49, 5.16, 27.86], [-2.08, 11.29, 27.87], [-2.61, 5.16, 27.9], [-0.3, 9.76, 26.79], [-4.32, 6.38, 26.43], [-6.44, 11.04, 43.62], [-7.04, 8.28, 43.62], [-2.45, 8.15, 42.25], [-6.75, 9.66, 42.44], [-8.64, 9.83, 42.43], [-4.86, 9.5, 42.41], [-6.87, 8.33, 41.07], [-6.64, 11.0, 41.08], [-9.97, 10.26, 40.02], [-3.52, 9.05, 40.01], [-5.68, 7.38, 38.74], [-3.53, 10.42, 38.74], [-5.39, 10.31, 38.74], [-8.12, 9.0, 38.73], [-3.57, 9.05, 37.44], [-9.94, 10.27, 37.45], [-6.7, 11.03, 36.44], [-6.79, 8.29, 36.43], [-2.45, 8.14, 35.14], [-6.75, 9.66, 35.15], [-8.62, 9.55, 35.15], [-4.89, 9.77, 35.14], [-6.8, 8.29, 33.85], [-6.71, 11.04, 33.86], [-9.93, 10.27, 32.85], [-3.56, 9.05, 32.84], [-5.65, 7.38, 31.5], [-3.54, 10.43, 31.59], [-5.38, 10.34, 31.64], [-8.13, 8.94, 31.55], [-3.57, 9.08, 30.27], [-9.98, 10.28, 30.31], [-6.72, 10.8, 29.5], [-6.85, 8.24, 29.25], [-4.58, 12.78, 28.06], [-6.79, 9.67, 27.98], [-8.69, 9.71, 27.97], [-4.91, 9.62, 27.86], [-7.02, 8.31, 26.75], [-6.68, 11.29, 27.1], [-8.59, 15.6, 43.62], [-9.19, 12.85, 43.62], [-4.6, 12.71, 42.25], [-8.9, 14.23, 42.44], [-10.79, 14.39, 42.43], [-7.01, 14.06, 42.41], [-9.02, 12.9, 41.07], [-8.79, 15.57, 41.08], [0.79, 2.66, 40.02], [-5.67, 13.62, 40.01], [-7.83, 11.94, 38.74], [-5.68, 14.99, 38.74], [-7.54, 14.88, 38.74], [-10.27, 13.57, 38.73], [-5.73, 13.62, 37.44], [0.82, 2.67, 37.45], [-8.86, 15.6, 36.44], [-8.94, 12.85, 36.43], [-4.6, 12.71, 35.14], [-8.9, 14.23, 35.15], [-10.77, 14.12, 35.15], [-7.04, 14.33, 35.14], [-8.95, 12.86, 33.85], [-8.86, 15.6, 33.86], [0.83, 2.66, 32.85], [-5.71, 13.61, 32.84], [-7.88, 11.97, 31.51], [-5.68, 14.98, 31.58], [-7.55, 14.92, 31.57], [-10.27, 13.5, 31.51], [-5.74, 13.62, 30.27], [0.82, 2.63, 30.25], [-8.92, 15.41, 29.23], [-8.99, 12.73, 28.96], [-11.13, 11.09, 28.07], [-8.92, 14.19, 27.73], [-10.82, 14.13, 27.73], [-7.02, 14.23, 27.85], [-8.92, 13.05, 26.29], [-8.78, 15.73, 26.75], [2.17, 7.99, 43.62], [1.57, 5.24, 43.62], [-11.06, 11.19, 42.25], [1.86, 6.62, 42.44], [-0.03, 6.78, 42.43], [3.75, 6.45, 42.41], [1.73, 5.29, 41.07], [1.97, 7.96, 41.08], [-1.37, 7.22, 40.02], [-12.13, 12.1, 40.01], [2.93, 4.34, 38.74], [0.78, 1.29, 38.74], [-1.09, 1.18, 38.74], [0.49, 5.96, 38.73], [-12.18, 12.1, 37.44], [-1.33, 7.23, 37.45], [1.9, 7.99, 36.44], [1.82, 5.25, 36.43], [-11.06, 11.18, 35.14], [1.85, 6.62, 35.15], [-0.01, 6.51, 35.15], [-0.59, 0.64, 35.14], [1.8, 5.25, 33.85], [1.89, 7.99, 33.86], [-1.33, 7.23, 32.85], [-12.17, 12.09, 32.84], [2.92, 4.31, 31.49], [0.76, 1.29, 31.58], [-1.09, 1.24, 31.58], [0.49, 5.97, 31.58], [-12.22, 12.07, 30.3], [-1.37, 7.26, 30.3], [2.03, 8.03, 29.26], [1.68, 5.34, 29.31], [-0.33, 3.49, 28.01], [1.8, 6.66, 27.95], [-0.04, 7.05, 27.99], [3.67, 6.39, 27.92], [1.29, 5.28, 26.84], [2.17, 7.92, 26.67]], "largest_force_eV_per_A": 0.061}, "notes_on_the_results": {"warnings": ["The slab of BaTiF₆ carries a field, by which its levels are put 0.15 eV lower at the interface than in its middle. The values are less sure for that.", "In the slab of BaTiF₆, the elements' potentials have shifted from the bulk's by amounts that differ by 0.37 eV, and their mean places its edges."]}, "run_times": ["structure search with the learned potential PET-MAD and D3 (250 atoms): 756 s on 16 vCPUs (AMD EPYC).", "r²SCAN+rVV10 potentials and edges of a bulk crystal in our DFT code, 2 runs (2 to 8 atoms): 4 to 5 s each on 16 vCPUs (AMD EPYC).", "HSE06 band edges of a bulk crystal in our DFT code, 2 runs (2 to 8 atoms): 7 to 26 s each on 16 vCPUs (AMD EPYC, Intel Xeon).", "r²SCAN+rVV10 relaxation of a slab in our DFT code, 3 runs (90 to 250 atoms): 82 to 1,005 s each on 16 vCPUs (AMD EPYC, Intel Xeon).", "r²SCAN+rVV10 single point of a slab in our DFT code (250 atoms): 305 s on 60 vCPUs (Intel Xeon).", "r²SCAN+rVV10 single point of a slab in our DFT code, 2 runs (90 to 160 atoms): 147 to 178 s each on 16 vCPUs (Intel Xeon)."]}